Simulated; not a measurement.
{"material": "I4/mcm Mo₂B(101) on F-43m ZnS(110)", "family": "metals on semiconductors and insulators", "design": {"substrate": "ZnS", "film": "Mo2B", "fit": 1}, "method": "One abrupt interface between two stoichiometric slabs in vacuum, at 0 K, with the film strained to the substrate. Indices are on the axes of each space group's standard setting. Each crystal was relaxed beforehand in r²SCAN+rVV10 in VASP. The learned potential PET-MAD ranked its faces and endings, and with D3 chose the arrangement, and but for magnetic metals and some other magnets set the film's thinning and inner displacements and each slab's far face, which DFT holds as they are. r²SCAN+rVV10 in our DFT code (PAW, 480 eV, dipole correction) relaxed up to 6 Å on each side of the interface, and the same atoms of each slab alone, for up to three pairs of endings. The values are those of the pair with the highest work of separation less the cost of its two cuts, which is the potential's less what the bare slabs gain in DFT. Band edges are those of the unstrained bulk crystals in HSE06, plus any spin–orbit shift from r²SCAN in VASP, lined up by the atoms' potentials in each slab's middle, and followed to the interface along any field there.", "check_against_measurements": {"summary": "The barriers were compared with published measurements on 249 pairs, whatever face was measured and with a pair's two barriers related by its measured gap, and were 0.45 eV off for electrons and 0.53 for holes (root mean square), with the largest misses on wide gaps. Their differences between two substrates under one metal beat predicting none, though for electrons only narrowly without the gaps of over 5 eV, but those between two metals on one substrate didn't: they were 0.44 eV off against 0.38, though 70% of those measured at 0.2 eV or more had the right sign. The works were compared with those of 62 pairs, mostly from liquid drops on ceramics or glass and then raised by 28% (the median by which the solid metals' calculated surface energies exceed their liquids' measured surface tensions), and were 0.76 J/m² too high on average, most of all on nitrides, SiC and diamond, and their differences were worse than predicting none (1.04 against 0.54 J/m²). The dipole is unchecked. Where two metals' barriers were calculated to differ by 0.65 eV or more, the measured difference was typically a third of that, so a ranking of metals is the calculation's, and may not hold in real contacts. The 25 electron barriers that were calculated at 0.6 eV or less, with 1.5 eV or more for holes, were 0.5 eV too low on average. About a fifth of the library was added after this comparison: most of its magnets, ordered alloys and semimetals, every crystal of over 24 atoms, and those with Pr, Nd or a noble gas. Eleven electron barriers with those metals, seven of them Cr's, were then 0.77 eV off, or 0.43 without Cr on BN, which was 2.2 eV too low. Three more were stopped unfinished.", "properties": {"electron barrier": {"bar": "missed, with an error in a change of substrate of 0.63 eV, against a bar of 0.40 and 1.31 for predicting no change", "least_change_taken_as_resolved": "0.65 eV"}, "hole barrier": {"bar": "missed, with an error in a change of substrate of 0.80 eV, against a bar of 0.40 and 1.71 for predicting no change", "least_change_taken_as_resolved": "0.8 eV"}}, "failed": {"a barrier's change between two metals on one substrate": "an error of 0.44 eV, against a bar of 0.40 and 0.38 for predicting no change", "work of separation": "an error in a change of 1.04 J/m², against a bar of 0.45 and 0.54 for predicting no change"}}, "warnings": ["Nothing tests whether the two crystals would react, or whether this interface could be grown. Other faces, endings or oxygen contents can give very different values."], "caution": "Some of these results are doubtful; see the notes after them.", "substrate": {"formula": "ZnS", "space_group": "F-43m", "lattice_lengths_A": [5.37, 5.37, 5.37], "face": "(110)", "cells_in_the_ending": 1, "outer_planes_before_relaxing": "ZnS, ZnS at 1.9 Å", "hse06_gap_eV": 3.4, "r2scan_rvv10_gap_without_spin_orbit_coupling_eV": 2.7, "spin_orbit_coupling_included": true, "bare_ionisation_energy_eV": 6.79, "bare_electron_affinity_eV": 3.39}, "film": {"formula": "Mo2B", "space_group": "I4/mcm", "lattice_lengths_A": [5.533, 5.533, 4.753], "face": "(101)", "cells_in_the_ending": 1, "outer_planes_before_relaxing": "MoB, Mo at 0.6 Å, MoB at 1.9 Å, Mo at 2.4 Å", "note": "The lattice lengths are the unstrained crystal's, and the bare levels the strained film's.", "bare_work_function_eV": 4.11}, "fit": "2 cells of Mo₂B(101) on 2 of ZnS(110), with [010] along [001], in 40.8 Å² and 82 atoms; the film is strained by +4.1% and −2.9% in the plane and −0.3% along its normal", "values": {"electron_barrier_eV": 1.34, "hole_barrier_eV": 2.06, "work_of_separation_J_per_m2": 2.13, "shortest_distance_across_A": 2.12, "interface_dipole_eV": -0.62}, "standard_errors": {}, "definitions": {"electron_barrier_eV": "The substrate's conduction edge less the Fermi level.", "hole_barrier_eV": "The Fermi level less the substrate's valence edge.", "work_of_separation_J_per_m2": "The energy to part the interface into two relaxed slabs, with the film still strained.", "shortest_distance_across_A": "The shortest distance between an atom of the substrate and one of the film.", "interface_dipole_eV": "How far joining raises the film's levels against the substrate's, from where a common vacuum level puts them."}, "search": ["the learned potential PET-MAD, with D3's dispersion, relaxed 32 placings, and has a work of separation of 2.20 J/m² for this one", "ZnS ends, before relaxing and in one cell of its face, in ZnS, ZnS at 1.9 Å", "Mo₂B ends, before relaxing and in one cell of its face, in MoB, Mo at 0.6 Å, MoB at 1.9 Å, Mo at 2.4 Å"], "other_endings": [], "bonding": "shortest distance across 2.12 Å (B–Zn, the film's atom first); contacts within 1.17 times their covalent radii and 0.7 Å of both atoms' shortest: B–Zn 2.5 per nm² at 2.12 Å, Mo–S 9.8 per nm² at 2.32–2.49 Å, Mo–Zn 12.3 per nm² at 2.62–2.98 Å", "structure": {"cell_A": [[0.0, 5.37, 0.0], [-7.595, 0.0, 0.0], [0.0, 0.0, 43.2]], "symbols": "Zn S Zn S Zn S Zn S Zn S Zn S Zn S Zn S Zn S Zn S Zn S Zn S Zn S Zn S Zn S Zn S Zn S Zn S Zn S Zn S Mo B Mo Mo B Mo Mo B Mo Mo B Mo Mo B Mo Mo B Mo Mo B Mo Mo B Mo Mo B Mo Mo B Mo Mo B Mo Mo B Mo Mo B Mo Mo B Mo", "substrate_atoms": 40, "positions_from_the_learned_potential_A": [[-1.9, 3.07, 7.16], [-0.0, 4.12, 6.6], [-3.8, 5.37, 8.54], [-1.9, 1.34, 8.64], [-1.9, 2.7, 10.55], [-3.8, 4.05, 10.5], [-0.0, 5.37, 12.42], [-1.9, 1.34, 12.42], [-1.9, 2.69, 14.32], [-0.0, 4.03, 14.32], [-3.8, 0.0, 16.21], [-1.9, 1.34, 16.21], [-1.9, 2.69, 18.11], [-3.8, 4.03, 18.11], [-3.78, 0.02, 19.98], [-1.89, 1.34, 20.0], [-1.88, 2.68, 21.87], [-3.78, 4.04, 21.85], [-3.87, 5.11, 23.87], [-2.12, 1.31, 23.76], [-5.7, 3.07, 7.16], [-3.8, 4.12, 6.6], [-7.59, 5.37, 8.54], [-5.7, 1.34, 8.64], [-5.7, 2.7, 10.55], [-7.59, 4.05, 10.5], [-3.8, 5.37, 12.42], [-5.7, 1.34, 12.42], [-5.7, 2.69, 14.32], [-3.8, 4.03, 14.32], [0.0, 0.0, 16.21], [-5.7, 1.34, 16.21], [-5.7, 2.69, 18.11], [0.0, 4.03, 18.11], [-0.02, 5.35, 20.05], [-5.71, 1.31, 19.98], [-5.71, 2.76, 21.73], [-0.01, 4.02, 22.01], [-7.58, 3.97, 24.41], [-5.4, 1.75, 23.8], [-7.38, 3.1, 36.6], [-5.67, 4.75, 36.32], [-0.47, 0.26, 36.15], [-5.83, 1.23, 34.99], [-4.44, 4.75, 34.79], [-6.57, 3.81, 34.37], [-0.37, 0.34, 33.2], [-2.55, 4.76, 32.83], [-4.87, 0.29, 32.61], [-6.37, 3.87, 31.39], [-1.02, 4.78, 31.11], [-7.06, 1.19, 30.81], [-4.76, 0.3, 29.59], [-7.07, 4.76, 29.37], [-1.66, 0.34, 29.01], [-6.86, 1.13, 27.86], [-5.2, 4.75, 27.44], [-7.57, 3.91, 27.21], [-1.55, 0.28, 25.94], [-3.88, 4.76, 25.97], [-6.02, 0.37, 25.56], [-3.58, 0.42, 36.6], [-1.87, 2.06, 36.32], [-4.27, 2.94, 36.15], [-2.03, 3.92, 34.99], [-0.64, 2.06, 34.79], [-2.77, 1.13, 34.37], [-4.17, 3.03, 33.2], [-6.35, 2.08, 32.83], [-1.07, 2.97, 32.61], [-2.57, 1.19, 31.39], [-4.82, 2.1, 31.11], [-3.27, 3.87, 30.81], [-0.96, 2.98, 29.59], [-3.28, 2.08, 29.38], [-5.46, 3.02, 29.02], [-3.07, 3.83, 27.86], [-1.42, 2.07, 27.41], [-3.8, 1.25, 27.25], [-5.3, 3.0, 25.9], [-0.16, 2.05, 26.01], [-2.25, 2.99, 25.51]], "relaxed_positions_A": [[-1.9, 3.07, 7.16], [-0.0, 4.12, 6.6], [-3.8, 5.37, 8.54], [-1.9, 1.34, 8.64], [-1.9, 2.7, 10.55], [-3.8, 4.05, 10.5], [0.0, 5.37, 12.42], [-1.9, 1.34, 12.42], [-1.9, 2.69, 14.32], [0.0, 4.03, 14.32], [-3.8, 0.0, 16.21], [-1.9, 1.34, 16.21], [-1.9, 2.69, 18.11], [-3.8, 4.03, 18.11], [-3.78, 0.02, 19.99], [-1.89, 1.33, 19.98], [-1.88, 2.67, 21.85], [-3.78, 4.04, 21.85], [-3.83, 5.08, 23.91], [-2.18, 1.41, 23.79], [-5.7, 3.07, 7.16], [-3.8, 4.12, 6.6], [-7.59, 5.37, 8.54], [-5.7, 1.34, 8.64], [-5.7, 2.7, 10.55], [-7.59, 4.05, 10.5], [-3.8, 5.37, 12.42], [-5.7, 1.34, 12.42], [-5.7, 2.69, 14.32], [-3.8, 4.03, 14.32], [0.0, 0.0, 16.21], [-5.7, 1.34, 16.21], [-5.7, 2.69, 18.11], [0.0, 4.03, 18.11], [-0.01, 5.34, 20.05], [-5.71, 1.31, 19.98], [-5.7, 2.75, 21.75], [-0.01, 4.01, 21.97], [-7.6, 4.06, 24.37], [-5.44, 1.76, 23.84], [-7.34, 3.09, 36.66], [-5.64, 4.74, 36.38], [-0.44, 0.25, 36.21], [-5.8, 1.22, 35.05], [-4.41, 4.74, 34.85], [-6.54, 3.8, 34.43], [-0.34, 0.33, 33.26], [-2.52, 4.75, 32.89], [-4.84, 0.28, 32.67], [-6.34, 3.86, 31.45], [-0.99, 4.77, 31.17], [-7.03, 1.18, 30.88], [-4.75, 0.3, 29.65], [-7.05, 4.75, 29.42], [-1.65, 0.35, 29.07], [-6.88, 1.15, 27.92], [-5.23, 4.75, 27.5], [-7.57, 3.91, 27.27], [-1.56, 0.31, 25.94], [-3.92, 4.76, 26.01], [-6.04, 0.39, 25.61], [-3.55, 0.41, 36.66], [-1.84, 2.05, 36.38], [-4.24, 2.94, 36.21], [-2.0, 3.91, 35.05], [-0.61, 2.05, 34.85], [-2.74, 1.12, 34.43], [-4.14, 3.02, 33.26], [-6.32, 2.07, 32.89], [-1.04, 2.96, 32.67], [-2.54, 1.18, 31.45], [-4.79, 2.09, 31.17], [-3.23, 3.86, 30.88], [-0.95, 2.99, 29.63], [-3.26, 2.08, 29.43], [-5.43, 3.02, 29.08], [-3.09, 3.83, 27.89], [-1.42, 2.06, 27.46], [-3.81, 1.22, 27.31], [-5.35, 2.98, 25.98], [-0.13, 2.05, 26.06], [-2.23, 3.04, 25.6]], "largest_force_eV_per_A": 0.052}, "notes_on_the_results": {"known_limit": "The crystals have begun to react or mix, which the values include, where atoms have lost at least half of their shortest bonds to their own crystal and are bonded to the other: 1 Zn of ZnS (from S to Mo). Against measurements of liquid metals on crystals with a gap, this method's works of separation did worse than predicting no change. They are those of ideal, clean faces, and can be many times the measured ones, above all on diamond, SiC and nitrides. Our DFT code often warns that a k-mesh, which is shifted off Γ, lacks the crystal's symmetry. For 107 bulk crystals with that warning, the HSE06 gaps were within 0.1 eV of VASP's. Its effect on the slabs is untested.", "warnings": ["The joined cell has rearranged, moving an atom of Zn in ZnS by 1.4 Å, and another search could end elsewhere."]}, "run_times": ["structure search with the learned potential PET-MAD and D3 (82 atoms): 172 s on 16 vCPUs (AMD EPYC).", "r²SCAN+rVV10 potentials and edges of a bulk crystal in our DFT code (2 atoms): 4 s on 16 vCPUs (AMD EPYC).", "HSE06 band edges of a bulk crystal in our DFT code (2 atoms): 9 s on 16 vCPUs (Intel Xeon).", "r²SCAN+rVV10 relaxation of a slab in our DFT code, 3 runs (40 to 82 atoms): 19 to 129 s each on 16 vCPUs (AMD EPYC).", "r²SCAN+rVV10 single point of a slab in our DFT code, 3 runs (40 to 82 atoms): 23 to 104 s each on 16 vCPUs (AMD EPYC)."]}